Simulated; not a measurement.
{"material": "amorphous Al₄₄Si₄₂Y₁₄ oxide", "family": "silicate, aluminate and oxynitride glasses", "design": {"Al": 44, "Mg": 0, "Sr": 0, "La": 0, "Y": 14, "Sc": 0, "Ta": 0, "Ti": 0, "nitrogen": 0}, "nominal_atomic_percent": {"Al": 16.24, "Si": 15.5, "Y": 5.17, "O": 63.1}, "method": "One small cell of this glass, which a learned potential quenched from the melt. r²SCAN in the DFT code relaxed the atoms without spin, in a cell whose volume the potential had set, and HSE06 was run on the result. A gap lies between a cell's highest filled and lowest empty levels at Γ, so tail and defect states count. The formation energy is from the elements' crystals and O₂ and N₂ molecules, with no correction. The quench is many orders of magnitude faster than any real melt's, and the glass has no hydrogen or pores, so a deposited film may be denser or lighter. This composition may crystallise or unmix when it is really melted.", "check_against_measurements": "None of these values has been checked against measurements.", "atoms_in_the_cell": {"Al": 12, "O": 48, "Si": 12, "Y": 4}, "shows_crystalline_order": false, "formation_energy_ev_per_atom": -3.124, "r2scan_gap_ev": 4.447, "hse06_gap_ev": 5.529, "relaxation": {"converged": true, "steps": 7, "energy_change_ev": -0.085, "largest_force_left_ev_per_angstrom": 0.026}, "structure_from_the_learned_potential": {"cubic_cell_side_angstrom": 10.03, "positions_angstrom": {"Al": [[0.924, 9.082, 8.675], [3.643, 9.684, 7.256], [0.053, 9.843, 4.143], [0.278, 0.929, 1.065], [5.049, 1.225, 2.4], [8.96, 5.561, 6.661], [6.858, 0.381, 4.529], [3.841, 5.515, 6.155], [4.503, 5.75, 0.314], [9.937, 3.888, 0.973], [3.145, 3.419, 3.817], [2.365, 9.302, 1.805]], "O": [[7.656, 6.491, 5.887], [0.19, 1.083, 5.285], [4.214, 4.837, 4.455], [8.316, 3.753, 0.199], [0.846, 0.074, 2.534], [9.245, 3.71, 2.661], [1.017, 2.517, 0.751], [6.703, 9.217, 0.372], [1.567, 4.341, 3.708], [3.995, 2.722, 2.451], [1.507, 0.017, 0.062], [2.017, 7.611, 1.335], [5.356, 9.837, 3.521], [3.411, 4.096, 7.05], [8.36, 9.527, 3.858], [5.135, 7.273, 3.884], [2.067, 8.681, 7.295], [5.944, 4.676, 0.03], [6.583, 5.376, 3.091], [6.599, 8.638, 5.447], [3.037, 2.327, 5.152], [7.187, 0.865, 8.608], [4.573, 9.303, 8.653], [3.035, 8.594, 3.335], [2.909, 5.81, 9.583], [6.534, 3.227, 8.039], [0.718, 5.406, 0.922], [8.138, 5.257, 8.162], [5.14, 6.534, 6.618], [1.255, 2.563, 7.191], [4.034, 9.193, 5.679], [8.609, 0.987, 0.856], [4.047, 5.622, 2.06], [0.233, 6.711, 6.787], [5.998, 1.672, 0.834], [5.231, 7.253, 0.141], [9.709, 6.159, 3.532], [3.682, 0.384, 1.452], [8.77, 2.371, 7.154], [0.009, 0.23, 7.823], [9.379, 4.378, 5.389], [6.574, 1.818, 3.359], [0.825, 8.371, 4.825], [0.655, 7.49, 9.26], [3.405, 1.399, 7.68], [2.55, 6.617, 5.574], [6.662, 1.28, 6.035], [6.78, 7.961, 8.065]], "Si": [[2.813, 2.634, 6.709], [7.231, 4.305, 9.061], [5.784, 8.43, 9.284], [0.055, 1.505, 6.822], [9.935, 4.552, 3.905], [7.24, 1.904, 7.376], [6.474, 7.45, 6.563], [1.576, 6.543, 0.131], [4.382, 8.732, 4.205], [5.033, 5.743, 3.322], [7.175, 0.706, 0.169], [1.384, 7.615, 6.172]], "Y": [[3.099, 1.815, 0.045], [1.866, 6.627, 3.294], [7.791, 7.34, 3.891], [7.023, 3.423, 2.062]]}}, "structure_relaxed_by_dft": {"cubic_cell_side_angstrom": 10.03, "positions_angstrom": {"Al": [[0.939, 9.081, 8.665], [3.648, 9.687, 7.236], [0.064, 9.848, 4.152], [0.291, 0.898, 1.058], [5.082, 1.229, 2.409], [8.957, 5.536, 6.657], [6.865, 0.398, 4.549], [3.853, 5.518, 6.162], [4.49, 5.776, 0.313], [9.92, 3.859, 0.944], [3.15, 3.426, 3.795], [2.382, 9.28, 1.779]], "O": [[7.642, 6.475, 5.899], [0.188, 1.069, 5.314], [4.206, 4.851, 4.453], [8.285, 3.708, 0.19], [0.863, 0.061, 2.536], [9.253, 3.7, 2.651], [1.011, 2.488, 0.723], [6.69, 9.22, 0.391], [1.57, 4.352, 3.678], [4.036, 2.733, 2.444], [1.558, 10.01, 0.081], [1.984, 7.58, 1.347], [5.39, 9.828, 3.512], [3.426, 4.09, 7.048], [8.366, 9.536, 3.87], [5.156, 7.276, 3.909], [2.068, 8.677, 7.288], [5.932, 4.707, 0.018], [6.571, 5.384, 3.08], [6.627, 8.632, 5.478], [3.026, 2.331, 5.126], [7.223, 0.845, 8.605], [4.572, 9.352, 8.654], [3.061, 8.588, 3.305], [2.896, 5.803, 9.586], [6.504, 3.209, 8.046], [0.68, 5.382, 0.867], [8.139, 5.239, 8.172], [5.134, 6.541, 6.661], [1.245, 2.619, 7.163], [4.04, 9.203, 5.658], [8.62, 0.943, 0.877], [4.038, 5.647, 2.066], [0.222, 6.71, 6.771], [6.025, 1.678, 0.841], [5.15, 7.311, 0.159], [9.706, 6.16, 3.525], [3.713, 0.378, 1.456], [8.75, 2.379, 7.145], [0.057, 0.29, 7.88], [9.39, 4.371, 5.371], [6.582, 1.829, 3.384], [0.832, 8.363, 4.817], [0.655, 7.494, 9.248], [3.379, 1.404, 7.658], [2.549, 6.609, 5.579], [6.618, 1.271, 6.057], [6.756, 7.96, 8.093]], "Si": [[2.8, 2.646, 6.684], [7.211, 4.289, 9.058], [5.767, 8.453, 9.301], [0.058, 1.537, 6.844], [9.939, 4.556, 3.89], [7.226, 1.902, 7.378], [6.477, 7.44, 6.591], [1.553, 6.528, 0.124], [4.397, 8.739, 4.191], [5.029, 5.759, 3.327], [7.187, 0.705, 0.169], [1.38, 7.606, 6.168]], "Y": [[3.124, 1.769, 0.002], [1.857, 6.636, 3.312], [7.761, 7.372, 3.917], [7.028, 3.435, 2.09]]}}, "run_times": ["a learned potential's quench at 7 K/ps in LAMMPS, 4 melts to a run, 4 runs (401 atoms): 3,879 to 4,939 s each on 4 vCPUs (AMD EPYC).", "a learned potential's quench of 6 small cells in LAMMPS (76 atoms): 242 s on 4 vCPUs (AMD EPYC).", "r²SCAN relaxation, 6 runs (76 to 81 atoms): 20 to 42 s each on 16 vCPUs (AMD EPYC, Intel Xeon).", "r²SCAN single point, 6 runs (76 to 81 atoms): 5 to 8 s each on 16 vCPUs (AMD EPYC, Intel Xeon).", "HSE06 single point, 6 runs (76 to 81 atoms): 11 to 16 s each on 16 vCPUs (AMD EPYC, Intel Xeon)."]}